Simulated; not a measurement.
{"material": "Fd-3m LaRh₂(111) on P6₃/mmc GaSe(0001)", "family": "metals on semiconductors and insulators", "design": {"substrate": "GaSe P6_3/mmc", "film": "LaRh2", "fit": 1}, "method": "One abrupt interface between two stoichiometric slabs in vacuum, at 0 K, with the film strained to the substrate. Each crystal was relaxed beforehand in r²SCAN+rVV10 in VASP. The learned potential PET-MAD ranked its faces and endings, and with D3 chose the arrangement, and but for a ferromagnet set the film's thinning and inner displacements and each slab's far face, which DFT holds as they are. r²SCAN+rVV10 in our DFT code (PAW, 480 eV, dipole correction) relaxed up to 6 Å on each side of the interface, and the same atoms of each slab alone, for up to three pairs of endings. The values are those of the pair with the highest work of separation less what its two cuts cost in the potential. Band edges are those of the unstrained bulk crystals in HSE06, plus any spin–orbit shift from r²SCAN in VASP, lined up by the atoms' potentials in each slab's middle, and followed to the interface along any field there.", "check_against_measurements": {"summary": "The barriers were compared with published measurements on 249 pairs, whatever face was measured and with a pair's two barriers related by its measured gap, and were 0.45 eV off for electrons and 0.53 for holes (root mean square), with the largest misses on wide gaps. Their differences between two substrates under one metal beat predicting none, though for electrons only narrowly without the gaps of over 5 eV, but those between two metals on one substrate didn't: they were 0.44 eV off against 0.38, though 70% of those measured at 0.2 eV or more had the right sign. The works were compared with those of 62 pairs, mostly from liquid drops on ceramics or glass and then raised by 28% (the median by which the solid metals' calculated surface energies exceed their liquids' measured surface tensions), and were 0.76 J/m² too high on average, most of all on nitrides, SiC and diamond, and their differences were worse than predicting none (1.04 against 0.54 J/m²). The dipole is unchecked. Where two metals' barriers were calculated to differ by 0.65 eV or more, the measured difference was typically a third of that, so a ranking of metals is the calculation's, and may not hold in real contacts. The 25 electron barriers that were calculated at 0.6 eV or less, with 1.5 eV or more for holes, were 0.5 eV too low on average. About a fifth of the library was added after this comparison: most of its magnets, ordered alloys and semimetals, every crystal of over 24 atoms, and those with Pr, Nd or a noble gas. Eleven electron barriers with those metals, seven of them Cr's, were then 0.77 eV off, or 0.43 without Cr on BN, which was 2.2 eV too low. Three more were stopped unfinished.", "properties": {"electron barrier": {"bar": "missed, with an error in a change of substrate of 0.63 eV, against a bar of 0.40 and 1.31 for predicting no change", "least_change_taken_as_resolved": "0.65 eV"}, "hole barrier": {"bar": "missed, with an error in a change of substrate of 0.80 eV, against a bar of 0.40 and 1.71 for predicting no change", "least_change_taken_as_resolved": "0.8 eV"}}, "failed": {"a barrier's change between two metals on one substrate": "an error of 0.44 eV, against a bar of 0.40 and 0.38 for predicting no change", "work of separation": "an error in a change of 1.04 J/m², against a bar of 0.45 and 0.54 for predicting no change"}}, "known_limit": "Against measurements of liquid metals on crystals with a gap, this method's works of separation did worse than predicting no change. They are those of ideal, clean faces, and can be many times the measured ones, above all on diamond, SiC and nitrides. Where a line on other endings gives only their values, their warnings weren't printed. Such an ending may have a field, charge in its bands, next to no gap or rearranged atoms, as about half of those in a test of junctions did.", "warnings": ["Nothing tests whether the two crystals would react, or whether this interface could be grown. Other faces, endings or oxygen contents can give very different values."], "substrate": {"formula": "GaSe", "space_group": "P6_3/mmc", "lattice_lengths_A": [3.757, 3.757, 16.024], "face": "(0001)", "cells_in_the_ending": 1, "outer_planes_before_relaxing": "Se, Ga at 1.2 Å", "hse06_gap_eV": 1.79, "spin_orbit_coupling_included": true, "bare_ionisation_energy_eV": 5.44, "bare_electron_affinity_eV": 3.64}, "film": {"formula": "LaRh2", "space_group": "Fd-3m", "lattice_lengths_A": [7.628, 7.628, 7.628], "face": "(111)", "cells_in_the_ending": 1, "outer_planes_before_relaxing": "Rh, La at 0.6 Å, Rh₃ at 2.2 Å", "bare_work_function_eV": 2.95}, "fit": "4 cells of LaRh₂(111) on 9 of GaSe(0001), with [1-10] along [11-20], in 110.0 Å² and 180 atoms; the film is strained by +4.5% and +4.5% in the plane and −4.0% along its normal", "values": {"electron_barrier_eV": 0.48, "hole_barrier_eV": 1.32, "work_of_separation_J_per_m2": 1.01, "shortest_distance_across_A": 2.35, "interface_dipole_eV": -1.17}, "standard_errors": {}, "definitions": {"electron_barrier_eV": "The substrate's conduction edge less the Fermi level.", "hole_barrier_eV": "The Fermi level less the substrate's valence edge.", "work_of_separation_J_per_m2": "The energy to part the interface into two relaxed slabs, with the film still strained.", "shortest_distance_across_A": "The shortest distance between an atom of the substrate and one of the film.", "interface_dipole_eV": "How far joining raises the film's levels against the substrate's, from where a common vacuum level puts them."}, "search": ["the learned potential PET-MAD, with D3's dispersion, relaxed 32 placings of 2 pairs of endings, and has a work of separation of 1.13 J/m² for this one", "GaSe ends, before relaxing and in one cell of its face, in Se, Ga at 1.2 Å", "LaRh₂ ends, before relaxing and in one cell of its face, in Rh, La at 0.6 Å, Rh₃ at 2.2 Å"], "other_endings": ["in the same DFT with LaRh₂ ending in La, Rh₃ at 1.7 Å, which ranks 0.45 J/m² behind: electron barrier 0.11 eV, hole barrier 1.68 eV, dipole −1.73 eV and work of separation 0.53 J/m²"], "bonding": "shortest distance across 2.35 Å (Rh–Se, the film's atom first); contacts within 1.17 times their covalent radii and 0.7 Å of both atoms' shortest: Rh–Se 4.5 per nm² at 2.35–2.63 Å, La–Se 2.7 per nm² at 3.03–3.14 Å", "structure": {"cell_A": [[11.272, 0.0, 0.0], [-5.636, 9.762, 0.0], [0.0, 0.0, 48.0]], "symbols": "Se Ga Ga Se Se Ga Ga Se Se Ga Ga Se Se Ga Ga Se Se Ga Ga Se Se Ga Ga Se Se Ga Ga Se Se Ga Ga Se Se Ga Ga Se Se Ga Ga Se Se Ga Ga Se Se Ga Ga Se Se Ga Ga Se Se Ga Ga Se Se Ga Ga Se Se Ga Ga Se Se Ga Ga Se Se Ga Ga Se Se Ga Ga Se Se Ga Ga Se Se Ga Ga Se Se Ga Ga Se Se Ga Ga Se Se Ga Ga Se Se Ga Ga Se Se Ga Ga Se Se Ga Ga Se La Rh Rh Rh La Rh La Rh Rh Rh La Rh La Rh Rh Rh La Rh La Rh Rh Rh La Rh La Rh Rh Rh La Rh La Rh Rh Rh La Rh La Rh Rh Rh La Rh La Rh Rh Rh La Rh La Rh Rh Rh La Rh La Rh Rh Rh La Rh La Rh Rh Rh La Rh La Rh Rh Rh La Rh", "substrate_atoms": 108, "positions_from_the_learned_potential_A": [[-0.0, 2.17, 6.54], [1.88, 1.09, 7.7], [1.88, 1.08, 10.14], [0.0, 2.17, 11.3], [1.88, 1.08, 14.56], [0.0, 2.17, 15.72], [0.0, 2.17, 18.15], [1.88, 1.08, 19.31], [0.0, 2.17, 22.57], [1.89, 1.08, 23.68], [1.98, 1.06, 26.11], [0.02, 2.16, 27.1], [-1.88, 5.43, 6.54], [-0.0, 4.34, 7.7], [0.0, 4.34, 10.14], [-1.88, 5.42, 11.3], [0.0, 4.34, 14.56], [-1.88, 5.42, 15.72], [-1.88, 5.42, 18.15], [0.0, 4.34, 19.31], [-1.88, 5.42, 22.57], [-0.0, 4.36, 23.7], [0.02, 4.45, 26.15], [-1.79, 5.44, 27.55], [-3.76, 8.68, 6.54], [-1.88, 7.6, 7.7], [-1.88, 7.59, 10.14], [-3.76, 8.68, 11.3], [-1.88, 7.59, 14.56], [-3.76, 8.68, 15.72], [-3.76, 8.68, 18.15], [-1.88, 7.59, 19.31], [-3.76, 8.68, 22.57], [-1.87, 7.59, 23.73], [-1.8, 7.57, 26.2], [-3.76, 8.68, 27.32], [3.76, 2.17, 6.54], [5.63, 1.09, 7.7], [5.64, 1.08, 10.14], [3.76, 2.17, 11.3], [5.64, 1.08, 14.56], [3.76, 2.17, 15.72], [3.76, 2.17, 18.15], [5.64, 1.08, 19.31], [3.76, 2.17, 22.57], [5.63, 1.08, 23.74], [5.66, 1.04, 26.22], [3.74, 2.11, 27.48], [1.88, 5.43, 6.54], [3.76, 4.34, 7.7], [3.76, 4.34, 10.14], [1.88, 5.42, 11.3], [3.76, 4.34, 14.56], [1.88, 5.42, 15.72], [1.88, 5.42, 18.15], [3.76, 4.34, 19.31], [1.88, 5.42, 22.57], [3.74, 4.34, 23.76], [3.7, 4.33, 26.26], [1.83, 5.45, 27.56], [-0.0, 8.68, 6.54], [1.88, 7.6, 7.7], [1.88, 7.59, 10.14], [0.0, 8.68, 11.3], [1.88, 7.59, 14.56], [0.0, 8.68, 15.72], [0.0, 8.68, 18.15], [1.88, 7.59, 19.31], [0.0, 8.68, 22.57], [1.87, 7.59, 23.73], [1.85, 7.57, 26.2], [0.02, 8.68, 27.49], [7.51, 2.17, 6.54], [9.39, 1.09, 7.7], [9.39, 1.08, 10.14], [7.52, 2.17, 11.3], [9.39, 1.08, 14.56], [7.52, 2.17, 15.72], [7.52, 2.17, 18.15], [9.39, 1.08, 19.31], [7.52, 2.17, 22.57], [9.38, 1.08, 23.68], [9.35, 1.06, 26.1], [7.58, 2.11, 27.47], [5.64, 5.43, 6.54], [7.51, 4.34, 7.7], [7.52, 4.34, 10.14], [5.64, 5.42, 11.3], [7.52, 4.34, 14.56], [5.64, 5.42, 15.72], [5.64, 5.42, 18.15], [7.52, 4.34, 19.31], [5.64, 5.42, 22.57], [7.52, 4.34, 23.75], [7.61, 4.33, 26.25], [5.66, 5.4, 27.39], [3.76, 8.68, 6.54], [5.63, 7.6, 7.7], [5.64, 7.59, 10.14], [3.76, 8.68, 11.3], [5.64, 7.59, 14.56], [3.76, 8.68, 15.72], [3.76, 8.68, 18.15], [5.64, 7.59, 19.31], [3.76, 8.68, 22.57], [5.63, 7.59, 23.7], [5.66, 7.54, 26.13], [3.8, 8.68, 27.31], [8.54, 4.26, 41.46], [4.27, 1.8, 40.13], [5.71, 4.29, 40.13], [7.14, 1.81, 40.13], [8.52, 4.26, 38.34], [5.7, 2.63, 38.1], [5.7, 5.88, 37.58], [7.12, 3.44, 35.93], [-2.75, 5.89, 35.92], [4.29, 3.45, 35.92], [5.7, 5.89, 34.26], [8.52, 4.24, 33.82], [5.71, 2.61, 33.37], [-1.36, 5.09, 31.69], [8.48, 2.63, 31.7], [7.14, 5.08, 31.72], [5.71, 2.67, 30.04], [0.08, 5.65, 29.59], [2.9, 4.26, 41.46], [9.91, 1.8, 40.13], [0.07, 4.29, 40.13], [1.5, 1.81, 40.13], [2.88, 4.26, 38.34], [0.06, 2.63, 38.1], [0.06, 5.88, 37.58], [1.49, 3.44, 35.93], [2.89, 5.89, 35.92], [-1.34, 3.45, 35.92], [0.06, 5.91, 34.25], [2.88, 4.25, 33.82], [0.07, 2.65, 33.38], [4.27, 5.07, 31.73], [2.93, 2.64, 31.71], [1.49, 5.09, 31.7], [0.05, 2.61, 30.1], [5.69, 5.86, 29.73], [5.72, 9.15, 41.46], [1.46, 6.68, 40.13], [2.89, 9.17, 40.13], [4.32, 6.69, 40.13], [5.7, 9.14, 38.34], [2.88, 7.51, 38.1], [8.52, 1.0, 37.58], [4.3, 8.32, 35.93], [0.07, 1.01, 35.92], [1.47, 8.33, 35.92], [8.52, 0.99, 34.25], [5.7, 9.17, 33.79], [2.88, 7.53, 33.34], [1.51, 0.16, 31.64], [5.71, 7.55, 31.68], [9.89, 0.17, 31.63], [2.82, 7.46, 30.02], [2.9, 1.12, 29.65], [0.08, 9.15, 41.46], [7.09, 6.68, 40.13], [-2.74, 9.17, 40.13], [-1.31, 6.69, 40.13], [0.06, 9.14, 38.34], [-2.75, 7.51, 38.1], [2.88, 1.0, 37.58], [-1.33, 8.32, 35.93], [5.71, 1.01, 35.92], [-4.16, 8.33, 35.92], [2.89, 1.0, 34.25], [0.07, 9.12, 33.76], [-2.76, 7.53, 33.34], [7.14, 0.16, 31.65], [0.06, 7.46, 31.63], [4.27, 0.16, 31.66], [-2.71, 7.46, 30.0], [8.48, 1.1, 29.63]], "relaxed_positions_A": [[-0.0, 2.17, 6.54], [1.88, 1.09, 7.7], [1.88, 1.08, 10.14], [0.0, 2.17, 11.3], [1.88, 1.08, 14.56], [0.0, 2.17, 15.72], [0.0, 2.17, 18.15], [1.88, 1.08, 19.31], [0.0, 2.17, 22.57], [1.9, 1.08, 23.68], [1.98, 1.06, 26.1], [0.01, 2.16, 27.1], [-1.88, 5.43, 6.54], [-0.0, 4.34, 7.7], [0.0, 4.34, 10.14], [-1.88, 5.42, 11.3], [0.0, 4.34, 14.56], [-1.88, 5.42, 15.72], [-1.88, 5.42, 18.15], [0.0, 4.34, 19.31], [-1.88, 5.42, 22.57], [-0.0, 4.37, 23.7], [0.02, 4.44, 26.14], [-1.71, 5.46, 27.6], [-3.76, 8.68, 6.54], [-1.88, 7.6, 7.7], [-1.88, 7.59, 10.14], [-3.76, 8.68, 11.3], [-1.88, 7.59, 14.56], [-3.76, 8.68, 15.72], [-3.76, 8.68, 18.15], [-1.88, 7.59, 19.31], [-3.76, 8.68, 22.57], [-1.87, 7.58, 23.74], [-1.82, 7.54, 26.19], [-3.76, 8.68, 27.29], [3.76, 2.17, 6.54], [5.63, 1.09, 7.7], [5.64, 1.08, 10.14], [3.76, 2.17, 11.3], [5.64, 1.08, 14.56], [3.76, 2.17, 15.72], [3.76, 2.17, 18.15], [5.64, 1.08, 19.31], [3.76, 2.17, 22.57], [5.64, 1.08, 23.76], [5.66, 1.08, 26.23], [3.71, 2.08, 27.51], [1.88, 5.43, 6.54], [3.76, 4.34, 7.7], [3.76, 4.34, 10.14], [1.88, 5.42, 11.3], [3.76, 4.34, 14.56], [1.88, 5.42, 15.72], [1.88, 5.42, 18.15], [3.76, 4.34, 19.31], [1.88, 5.42, 22.57], [3.75, 4.34, 23.79], [3.68, 4.33, 26.28], [1.76, 5.46, 27.59], [-0.0, 8.68, 6.54], [1.88, 7.6, 7.7], [1.88, 7.59, 10.14], [0.0, 8.68, 11.3], [1.88, 7.59, 14.56], [0.0, 8.68, 15.72], [0.0, 8.68, 18.15], [1.88, 7.59, 19.31], [0.0, 8.68, 22.57], [1.87, 7.59, 23.74], [1.85, 7.55, 26.19], [0.01, 8.68, 27.43], [7.51, 2.17, 6.54], [9.39, 1.09, 7.7], [9.39, 1.08, 10.14], [7.52, 2.17, 11.3], [9.39, 1.08, 14.56], [7.52, 2.17, 15.72], [7.52, 2.17, 18.15], [9.39, 1.08, 19.31], [7.52, 2.17, 22.57], [9.37, 1.08, 23.69], [9.32, 1.07, 26.1], [7.6, 2.08, 27.53], [5.64, 5.43, 6.54], [7.51, 4.34, 7.7], [7.52, 4.34, 10.14], [5.64, 5.42, 11.3], [7.52, 4.34, 14.56], [5.64, 5.42, 15.72], [5.64, 5.42, 18.15], [7.52, 4.34, 19.31], [5.64, 5.42, 22.57], [7.52, 4.34, 23.79], [7.65, 4.32, 26.27], [5.67, 5.37, 27.4], [3.76, 8.68, 6.54], [5.63, 7.6, 7.7], [5.64, 7.59, 10.14], [3.76, 8.68, 11.3], [5.64, 7.59, 14.56], [3.76, 8.68, 15.72], [3.76, 8.68, 18.15], [5.64, 7.59, 19.31], [3.76, 8.68, 22.57], [5.64, 7.58, 23.71], [5.66, 7.5, 26.14], [3.79, 8.68, 27.29], [8.54, 4.29, 41.42], [4.27, 1.82, 40.09], [5.71, 4.31, 40.09], [7.14, 1.83, 40.09], [8.51, 4.28, 38.3], [5.7, 2.65, 38.06], [5.69, 5.9, 37.54], [7.12, 3.46, 35.89], [-2.75, 5.91, 35.88], [4.29, 3.47, 35.88], [5.7, 5.91, 34.24], [8.51, 4.28, 33.78], [5.71, 2.62, 33.33], [-1.39, 5.11, 31.68], [8.46, 2.7, 31.67], [7.12, 5.1, 31.68], [5.65, 2.81, 30.04], [0.05, 5.69, 29.53], [2.9, 4.29, 41.42], [9.91, 1.82, 40.09], [0.07, 4.31, 40.09], [1.5, 1.83, 40.09], [2.88, 4.28, 38.3], [0.06, 2.65, 38.06], [0.06, 5.9, 37.54], [1.48, 3.46, 35.89], [2.88, 5.91, 35.88], [-1.35, 3.47, 35.88], [0.06, 5.92, 34.2], [2.85, 4.28, 33.79], [0.07, 2.66, 33.34], [4.28, 5.08, 31.7], [2.95, 2.7, 31.68], [1.5, 5.11, 31.67], [0.03, 2.71, 30.09], [5.65, 5.97, 29.67], [5.72, 9.17, 41.42], [1.45, 6.7, 40.09], [2.89, 9.19, 40.09], [4.32, 6.71, 40.09], [5.69, 9.16, 38.3], [2.88, 7.53, 38.06], [8.51, 1.02, 37.54], [4.3, 8.34, 35.89], [0.07, 1.03, 35.88], [1.47, 8.35, 35.88], [8.52, 1.02, 34.2], [5.69, 9.21, 33.76], [2.89, 7.54, 33.31], [1.45, 0.22, 31.62], [5.7, 7.59, 31.68], [9.93, 0.22, 31.62], [2.77, 7.54, 30.03], [2.88, 1.15, 29.61], [0.08, 9.17, 41.42], [7.09, 6.7, 40.09], [-2.75, 9.19, 40.09], [-1.32, 6.71, 40.09], [0.06, 9.16, 38.3], [-2.76, 7.53, 38.06], [2.88, 1.02, 37.54], [-1.34, 8.34, 35.89], [5.7, 1.03, 35.88], [-4.17, 8.35, 35.88], [2.88, 1.02, 34.21], [0.05, 9.13, 33.74], [-2.75, 7.54, 33.31], [7.07, 0.2, 31.62], [0.06, 7.53, 31.6], [4.31, 0.2, 31.62], [-2.72, 7.54, 30.03], [8.49, 1.12, 29.6]], "largest_force_eV_per_A": 0.077}, "run_times": ["structure search with the learned potential PET-MAD and D3 (180 atoms): 378 s on 16 vCPUs (AMD EPYC).", "r²SCAN+rVV10 potentials and edges of a bulk crystal in our DFT code (8 atoms): 7 s on 16 vCPUs (Intel Xeon).", "HSE06 band edges of a bulk crystal in our DFT code (8 atoms): 7 s on 16 vCPUs (AMD EPYC).", "r²SCAN+rVV10 relaxation of a slab in our DFT code, 3 runs (72 to 180 atoms): 2,160 to 3,820 s each on 16 vCPUs (AMD EPYC, Intel Xeon).", "r²SCAN+rVV10 single point of a slab in our DFT code (180 atoms): 2,425 s on 60 vCPUs (AMD EPYC).", "r²SCAN+rVV10 relaxation of a slab in our DFT code, 3 runs (108 to 180 atoms): 133 to 4,395 s each on 16 vCPUs (AMD EPYC, Intel Xeon).", "r²SCAN+rVV10 single point of a slab in our DFT code (108 atoms): 115 s on 16 vCPUs (AMD EPYC).", "r²SCAN+rVV10 single point of a slab in our DFT code, 2 runs (72 atoms): 724 to 734 s each on 16 vCPUs (Intel Xeon).", "r²SCAN+rVV10 single point of a slab in our DFT code (180 atoms): 654 s on 60 vCPUs (AMD EPYC).", "r²SCAN+rVV10 relaxation of a slab in our DFT code (72 atoms): 1,143 s on 16 vCPUs (Intel Xeon)."]}